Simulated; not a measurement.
{"formula": "Ca2AtBr3", "space_group": "R-3m", "property": "Bader charges", "method": {"name": "r²SCAN+rVV10, with Bader's analysis of the density", "program": "our DFT code", "known_error": "In our tests on over 100 crystals, our DFT code's and VASP's mean charges of an element differed by 0.01 e in the median, and by about 0.3 e at most, in perchlorates, where our DFT code's match a calculation with all the electrons."}, "notes": ["A Bader charge is not an oxidation state: in a salt it's usually smaller, and in an alloy it also counts how the atoms share the space.", "Our own script averages the atoms' charges, and gives any maximum of the density on a bond between two like atoms of a non-metal or metalloid to those atoms.", "The values leave out spin–orbit coupling.", "The remaining notes are on the crystal's structure and ground state.", "Nearly all the compounds of At from which the hull is built are copies of like elements' compounds, so a missing competing phase is likelier than usual.", "Spin–orbit coupling, left out unless a result names it, is strong in At. In our r²SCAN tests it raised four astatides' formation energies by 0.2 eV per At atom, lowered KAtF₄'s by as much, and narrowed the astatides' gaps by up to 0.9 eV.", "The gap of a halide in r²SCAN+rVV10 is typically 25 to 35% too narrow, by our tests.", "With spin–orbit coupling a gap in r²SCAN+rVV10 is usually too narrow, so it needn't be nearer the real one than the gap without."], "values": {"mean_charges_e": {"Ca": 1.54, "At": -0.7, "Br": -0.79}, "mean_basin_volumes_Å3": {"Ca": 14.0, "At": 56.2, "Br": 42.2}}, "structure": {"cell": {"a": 8.592, "c": 20.07}, "sites": [["Ca", "3a", 0, 0, 0], ["Ca", "9e", 0.5, 0, 0], ["At", "6c", 0, 0, 0.2331], ["Br", "18h", 0.1649, 0.8351, 0.5913]], "relaxed_in": "r²SCAN+rVV10", "starting_structure": "a guess, made by putting other elements into another crystal's structure, with its cell estimated from like compounds, by learned potentials and a fit to DFT's volumes"}, "ground_state": {"method": "r²SCAN+rVV10", "program": "our DFT code", "energy_above_hull_meV_per_atom": 10, "magnetic_order": "none"}, "run_times": {"this_property": ["Our DFT code, r²SCAN+rVV10 single point with Bader charges (12 atoms, 98 k-points): 45 s on 4 vCPUs (Intel Xeon)."]}}